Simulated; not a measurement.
{"formula": "BeCr2S4", "space_group": "Fd-3m", "property": "magnetic ground state among collinear orders", "method": {"name": "r²SCAN", "program": "dft", "known_error": "On insulators without a U in our tests, it told rightly whether a magnet has a net moment or is an antiferromagnet in 124 of 135, missed measured ordered moments by 0.4 μB on average, and gave an order to 9 of 22 that really have none. Its competing phases and elements may have used any of our builds. Put on one zero, their energies agreed within 0.13 meV per atom in nine of ten, but about one magnetic run in fifty ended in another state."}, "notes": ["The moments are spins alone, and a site's is that within a sphere whose radius is about 0.4 of its atom's shortest bond."], "caution": "Some of these results are doubtful; see the notes after them.", "values": {"magnetic_order": "antiferromagnetic", "kind_of_order_is_decided_in_this_method": true, "net_moment_μB_per_formula_unit": 0.0, "site_moments_μB": {"Cr": [2.66, -2.66]}, "list_of_orders": [{"order": "the ground state's order (spins opposed in 2/3 of the Cr–Cr pairs at 3.43 Å and 1/3 at 5.95 Å)", "energy_meV_per_magnetic_atom": -24}, {"order": "spins opposed in 1/3 of the Cr–Cr pairs at 3.43 Å and 2/3 at 5.95 Å", "energy_meV_per_magnetic_atom": -17.3}, {"order": "spins opposed in 2/3 of the Cr–Cr pairs at 3.43 Å and 2/3 at 5.95 Å", "energy_meV_per_magnetic_atom": -13.9}, {"order": "spins opposed in half of the Cr–Cr pairs at 3.43 Å and half at 5.95 Å", "energy_meV_per_magnetic_atom": -10.5}, {"order": "parallel spins", "energy_meV_per_magnetic_atom": 0}]}, "structure": {"origin_choice": 2, "cell": {"a": 9.683}, "sites": [["Be", "8a", 0.125, 0.125, 0.125], ["Cr", "16d", 0.5, 0.5, 0.5], ["S", "32e", 0.2526, 0.2526, 0.2526]], "relaxed_in": "r²SCAN", "starting_structure": "a guess, made by putting other elements into another crystal's structure, and relaxing or resizing it with learned potentials"}, "ground_state": {"method": "r²SCAN", "program": "dft", "energy_above_hull_meV_per_atom": 0}, "notes_on_the_results": {"notes": ["By their coarse meshes of k-points, the list's energies can be several meV off.", "Spins are opposed in 2/3 of the Cr–Cr pairs at 3.42 Å. The spins form (210) layers 1.1 Å apart, two up and two down.", "This is the lowest state found from six collinear starts. The list's distances and energies, per Cr, are from rougher runs with fewer k-points, on the structure relaxed from parallel spins. With the two compared states relaxed and with the full k-points, this state lies 27 meV per Cr below parallel spins. The list leaves out the state without moments, which lies at +1911.", "In its magnetic order, a distortion shifts atoms by up to 0.01 Å, which is averaged out in the structure that is given.", "Without a U, the gap in r²SCAN of a compound with moments on an open d shell can be several times too narrow."]}}